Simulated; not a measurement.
{"formula": "PdPtSi", "space_group": "P-62m", "property": "plasma frequency and Fermi velocity", "method": {"name": "r²SCAN", "program": "The DFT code and BoltzTraP2 26.3.1", "known_error": "In our tests on 28 metals, its plasma frequencies missed the measured ones by 13% in the median and were mostly too high, most of all in the magnets Fe and FeSn, at 1.7 and 2.6 times the measured."}, "notes": ["BoltzTraP2 interpolated the bands from 351 irreducible k-points. The sums over the Fermi surface are at 300 K, without spin–orbit coupling. The plasma frequency is Drude's, unscreened. All electrons are taken to have one mean free path λ, which isn't calculated. Correlations that make electrons heavier are left out."], "caution": "The crystal's structure or ground state is in some doubt; see the notes after the results.", "structure": {"cell": {"a": 6.395, "c": 3.661}, "sites": [["Pd", "3f", 0.3936, 0, 0], ["Pt", "3g", 0.7332, 0, 0.5], ["Si", "1a", 0, 0, 0], ["Si", "2d", "1/3", "2/3", 0.5]], "relaxed_in": "r²SCAN", "starting_structure": "a guess, made by putting other elements into another crystal's structure, and relaxing or resizing it with learned potentials"}, "values": {"plasma_frequency_eV": 3.84, "rms_fermi_velocity_1e5_m_per_s": 6.86, "resistivity_times_mean_free_path_1e-16_ohm_m2": 23.5, "lowest_plasma_frequency_eV": 3.65, "highest_plasma_frequency_eV": 4.19, "resistivity_times_mean_free_path_along_best_axis_1e-16_ohm_m2": 18.7, "resistivity_times_mean_free_path_along_worst_axis_1e-16_ohm_m2": 26.9}, "ground_state": {"method": "r²SCAN", "program": "dft", "energy_above_hull_meV_per_atom": 13, "magnetic_order": "none"}, "notes_on_the_results": {"notes": ["The plasma frequency is 3.65 eV in the ab plane and 4.19 along c, with a root mean square of 3.84. On their own k-mesh, these sums have 0.17 states per eV and atom at the Fermi level.", "The resistivity times λ is 26.9 × 10⁻¹⁶ Ω m² in the ab plane and 18.7 along c, with a harmonic mean of 23.5.", "The remaining notes are on the crystal's structure and ground state.", "The crystal lies 13 meV per atom above another structure of this formula, one built by analogy with a form of ScPtSi, in space group Pnma."]}, "run_times": {"this_property": ["r²SCAN single point with band energies, 2 runs (9 atoms, 396 k-points): 17 s (bands at 70 k-points) and 33 s (bands at 160 k-points) on 4 vCPUs (AMD EPYC).", "r²SCAN single point with band energies, 3 runs (9 atoms, 396 k-points): from 12 s (bands at 351 k-points) to 20 s (bands at 320 k-points) on 16 vCPUs (AMD EPYC), summing to 49 s.", "BoltzTraP2, band interpolation and Boltzmann transport, 3 runs (9 atoms, 4 bands): from 4 s (70 irreducible k-points) to 6 s (351 irreducible k-points) on 4 vCPUs (AMD EPYC), summing to 15 s.", "Together these used 17 vCPU-minutes."]}}